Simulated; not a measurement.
{"title": "Ordered monolayers of R–SH (R = pentafluorophenyl) on bare Cu₂O(111)", "method": "Plane-wave PAW DFT in VASP 6.6.1, at 0 K with no vibrations. rev-vdW-DF2 relaxed the structures, and r²SCAN+rVV10, optB88-vdW and BEEF-vdW are single points on those. The three vdW-DFs use VASP's recommended PAW datasets at 500 eV, and r²SCAN+rVV10 harder ones at 600 eV. The single points have real-space projectors, a dipole correction and on a metal a finer mesh of k-points than the relaxations. Smearing is Gaussian, of 0.15 eV on a metal and otherwise 0.03, and energies are extrapolated to none. At each density, rigid molecules with extended chains were packed from random starts, the learned potential PET-MAD-S with D3 relaxed and varied the best of those, and DFT relaxed the lowest few. The free molecule is the lowest of up to four conformers, with its chain extended. A second search on the potential began from the lowest arrangements of the heads and their protons that it had found with ethyl tails.", "known_errors": "This kind of calculation missed our marks against measured monolayers, each of which was compared at its measured density, or else at the one with the lowest energy per molecule. For 33 layers the change of work function was off by 0.5 to 0.6 eV (69 to 87%, by the functional), mostly too negative, which is about as poor as guessing one value. Only 8 of those were measured from a clean face, and there rev-vdW-DF2 was off by 0.4 eV (56%). The tilts of 22 were off by 23° (109%), mostly too large. The thicknesses of 13 were off by 18%, and the densities of 18 by 19%, both mostly too small. The energies are unchecked. A second, harder search of 55 random layers found a packing over 0.1 eV lower for 3 of them, by up to 0.3 eV (16%). It moved their changes of work function, which depend strongly on the packing, by about 0.14 eV (12%) on average, and by up to 1.6 eV. Finer k-points moved 16 layers' energies by at most 0.02 eV (0.3% on average). The layer is a perfect crystal with at most three molecules in its cell, on a flat face. So small a cell can space the heads unevenly, which overstates a layer's crowding. A real layer has disordered chains, domains and pinholes, and may rebuild the face, as thiolates do on Cu, Ag and Au by binding adatoms. The search started from the stated form of the head, with acidic protons free to move, so another form may be lower. No barrier to forming the layer, or to its falling apart, was calculated. The energies leave out the entropy that a gas loses on binding, and any solvent, so they don't by themselves say which density forms. ", "face": {"name": "bare Cu₂O(111)", "made": "The slab was cut from the bulk crystal, with 4 trilayers, of which the lowest 2 are held. Its back is bare and relaxed. It keeps the lattice constants of r²SCAN+rVV10, and was relaxed again in each layer's own cell.", "reference": "In some cells the clean face takes another form, which in rev-vdW-DF2 lowers its energy by 0.13 eV per nm², and changes its work function by -0.13 eV. The energies and changes of work function all count from that form, whose gain per area and vacuum level are from runs in one such cell.", "caveat": "This is the stoichiometric face, whose singly bonded Cu have sunk sideways, 1.6 Å from their sites, and move easily. A face without them may be more stable, and wasn't tried."}, "molecule": {"formula": "C₆HF₅S", "smiles": "Sc1c(F)c(F)c(F)c(F)c1F", "R": "pentafluorophenyl"}, "equation": "R–SH → RS* + H*", "notation": "* marks what is on the face, and a negative energy is downhill from the clean face and the gas. The H* is on one of the face's anions. A tilt is from the face's normal, and the thickness runs from the clean face's highest atom to each molecule's highest, both other than H, and is averaged over the cell's molecules. The change of work function is that of the vacuum level over the face, against that under the slab. It leaves out band bending.", "layers": [{"molecules_per_nm²": 3.23, "area_per_molecule_Å²": 31.0, "molecules_in_the_cell": 2, "k_points": "2×3", "energy_of_the_equation_per_molecule_eV": {"rev-vdW-DF2": -2.14, "r²SCAN+rVV10": -2.46, "optB88-vdW": -2.36, "BEEF-vdW": -1.88}, "energy_per_area_in_rev-vdW-DF2_eV_per_nm²": -6.9, "change_of_work_function_eV": {"rev-vdW-DF2": 0.09, "r²SCAN+rVV10": 0.05, "optB88-vdW": 0.1, "BEEF-vdW": 0.21}, "tilt_of_each_tail_degrees": [38, 54], "thickness_Å": 5.7, "each_molecule's_bonds_to_the_face_Å": ["S–Cu 2.18, S–Cu 2.19", "S–Cu 2.18, S–Cu 2.19"], "packings_relaxed_with_the_potential": 345, "DFT's_other_packings_above_it_eV_per_molecule": [0.08, 0.14], "doubts": ["Some of these results are doubtful; see the notes after them."], "notes_on_the_results": {"doubts": ["The molecules have pulled 1 Cu a cell out of the face, so they may go on to etch it."]}}, {"molecules_per_nm²": 2.15, "area_per_molecule_Å²": 46.5, "molecules_in_the_cell": 2, "k_points": "2×2", "energy_of_the_equation_per_molecule_eV": {"rev-vdW-DF2": -2.19, "r²SCAN+rVV10": -2.53, "optB88-vdW": -2.33, "BEEF-vdW": -1.81}, "energy_per_area_in_rev-vdW-DF2_eV_per_nm²": -4.7, "change_of_work_function_eV": {"rev-vdW-DF2": 0.05, "r²SCAN+rVV10": 0.06, "optB88-vdW": 0.06, "BEEF-vdW": 0.19}, "tilt_of_each_tail_degrees": [48, 56], "thickness_Å": 4.6, "each_molecule's_bonds_to_the_face_Å": ["S–Cu 2.16, S–Cu 2.41", "S–Cu 2.15, S–Cu 2.38, S–Cu 2.83"], "packings_relaxed_with_the_potential": 353, "DFT's_other_packings_above_it_eV_per_molecule": [0.08, 0.17], "notes_on_the_results": {"doubts": ["Protons have made water of 1 of the face's own O in each cell, which stays in the layer.", "One of the face's O has moved by 4.5 Å under the layer, and the values include that change of the face."]}}], "between_the_densities": {"molecules_per_nm²_with_the_lowest_energy_per_molecule": {"rev-vdW-DF2": 2.15, "r²SCAN+rVV10": 2.15, "optB88-vdW": 3.23, "BEEF-vdW": 3.23}, "one_density_is_within_0.05_eV_of_the_lowest_in_every_method": false, "energy_of_each_added_molecule_eV": {"from 2.15 to 3.23 per nm²": {"rev-vdW-DF2": -2.0, "r²SCAN+rVV10": -2.3, "optB88-vdW": -2.4, "BEEF-vdW": -2.0}}, "note": "An added molecule's energy is a small difference between two layers, which magnifies their errors several times."}, "structure_of_one_layer": {"molecules_per_nm²": 3.23, "cell_Å": [[0.0, 10.362, 0.0], [-5.982, 0.0, 0.0], [0.0, 0.0, 36.0]], "atoms_Å": ["O -5.47 6.92 1.00 held", "Cu -2.01 4.68 2.22 held", "Cu -0.87 7.84 1.72 held", "Cu -4.03 7.78 1.63 held", "Cu -5.60 5.26 1.69 held", "O -2.49 8.65 2.11 held", "O -3.14 5.58 3.47 held", "Cu -2.94 8.86 3.91 held", "Cu -4.65 6.40 4.16 held", "Cu -1.66 6.41 4.21 held", "Cu -0.22 9.05 4.25 held", "O -0.15 7.29 4.84 held", "O -3.25 9.05 5.78", "Cu -0.22 7.09 6.68", "Cu -4.74 9.90 6.55", "Cu -1.75 9.88 6.58", "Cu -3.23 7.31 6.49", "O -3.21 5.56 7.20", "O -0.30 6.85 8.51", "Cu -3.21 5.49 9.10", "Cu -1.80 7.89 8.75", "Cu -4.80 7.89 8.84", "Cu 1.63 3.31 11.22", "O -3.30 8.91 9.39", "O -2.48 1.74 1.00 held", "Cu -5.00 9.86 2.22 held", "Cu -3.86 2.66 1.72 held", "Cu -1.04 2.60 1.63 held", "Cu -2.60 0.08 1.69 held", "O -5.48 3.47 2.11 held", "O -0.15 0.39 3.47 held", "Cu -5.93 3.68 3.91 held", "Cu -1.66 1.22 4.16 held", "Cu -4.65 1.23 4.21 held", "Cu -3.21 3.87 4.25 held", "O -3.14 2.11 4.84 held", "O -0.23 3.80 5.77", "Cu -3.15 2.15 6.68", "Cu -1.73 4.69 6.44", "Cu -4.68 4.68 6.43", "Cu -0.22 2.09 6.57", "O -0.26 0.37 7.34", "O -3.16 2.21 8.54", "Cu 0.08 11.21 9.15", "Cu -4.73 3.27 8.68", "Cu -1.63 3.24 8.83", "Cu -3.25 10.71 8.69", "O -0.20 4.29 9.35", "S -4.99 1.22 11.10", "C -5.99 0.77 12.49", "C -5.50 0.88 13.80", "F -4.31 1.47 14.02", "C -6.21 0.40 14.90", "F -5.71 0.55 16.14", "C -7.44 -0.22 14.72", "F -8.13 -0.70 15.77", "C -7.96 -0.35 13.43", "F -9.14 -0.98 13.22", "C -7.24 0.16 12.35", "F -7.78 0.01 11.11", "S -3.59 5.35 11.25", "C -2.09 5.40 12.20", "C -1.68 4.38 13.07", "F -2.37 3.22 13.15", "C -0.58 4.52 13.91", "F -0.24 3.53 14.77", "C 0.18 5.69 13.88", "F 1.28 5.81 14.65", "C -0.19 6.72 13.02", "F 0.54 7.85 12.96", "C -1.32 6.57 12.22", "F -1.66 7.62 11.44", "H -0.24 5.24 9.02", "H -3.26 8.98 10.37"]}, "run_times": ["rev-vdW-DF2 relaxation of a molecule in VASP, with the learned potential PET-MAD-S choosing the steps (13 atoms): 239 s on 32 vCPUs (AMD EPYC).", "single points of a molecule in VASP, in rev-vdW-DF2, optB88-vdW, BEEF-vdW (13 atoms): 351 s on 32 vCPUs (AMD EPYC).", "single points of a molecule in VASP, in r²SCAN+rVV10 (13 atoms): 213 s on 32 vCPUs (AMD EPYC).", "search over packings with the learned potential PET-MAD-S and D3, 14 runs (66 to 98 atoms): 326 to 1,205 s each on 32 vCPUs (AMD EPYC, Intel Xeon).", "rev-vdW-DF2 relaxation in VASP, with the learned potential PET-MAD-S choosing the steps, 8 runs (72 to 98 atoms): 738 to 13,063 s each on 32 vCPUs (AMD EPYC, Intel Xeon).", "rev-vdW-DF2 relaxation in VASP, with the learned potential PET-MAD-S choosing the steps, 2 runs (48 atoms): 3,028 to 4,913 s each on 16 vCPUs (AMD EPYC).", "single points in VASP, in rev-vdW-DF2, optB88-vdW, BEEF-vdW, 3 runs (72 to 98 atoms): 789 to 2,463 s each on 32 vCPUs (AMD EPYC).", "single points in VASP, in r²SCAN+rVV10, 4 runs (48 to 98 atoms): 541 to 2,399 s each on 32 vCPUs (AMD EPYC).", "single points in VASP, in rev-vdW-DF2, with spin, 2 runs (74 to 98 atoms): 777 to 1,305 s each on 32 vCPUs (AMD EPYC).", "single points in VASP, in rev-vdW-DF2, optB88-vdW, BEEF-vdW (48 atoms): 1,028 s on 16 vCPUs (AMD EPYC)."]}